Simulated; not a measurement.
{"reaction": "TaH3Br2 + AlH3 → TaH4Br + AlH2Br", "what": "Exchange of ligands in the gas: Br on Ta changes places with H on the Al of AlH3.", "about": "One reaction of two uncharged molecules in the gas. The first is a precursor for atomic layer or chemical vapour deposition, a fragment of one or the product of its earlier exchanges, and the other a co-reactant, etchant, by-product or radical that it may meet. Such reactions run where doses overlap, and are only analogues of those on a surface. The reaction was listed by rule, so the same pair may react faster in another way, and its molecules may never have been made. Each is taken as a monomer, though some, such as BH3 and many of Al's, dimerise. Formulas show which atoms are joined, and no multiple bonds.", "method": {"program": "PySCF 2.15.1, in Gaussian basis sets with density fitting. Elements beyond Kr have scalar-relativistic core potentials, and lighter ones no relativity.", "search": "The learned potential OrbMol-v2 searched each molecule's shapes, conformers and spins. It sought the path from random guesses with the bonds half made, and by drawing the free molecules together, and followed each saddle down on both sides. Isomers of one complex are taken to interconvert freely.", "structures": "The lowest few forms of each molecule and the lowest path's saddles were relaxed in ωB97X-D3(BJ), in def2-TZVP with def2-SVP on C and H. So were that path's intermediates, and the reactants' complex and the deepest one where the potential binds them by over 34 kJ/mol, in one whole spin. That functional also gave the harmonic vibrations (by finite differences), the dipoles, the Mayer bond orders and the Hirshfeld charges, whose free atoms are spherical, spin-restricted Hartree–Fock ones.", "energies": "Single points on those structures in def2-TZVPD, with no counterpoise correction. ωB97M-V is the main method, and each molecule has the spin that is lowest in it. Open shells are unrestricted, and so is a singlet saddle, pair's complex or molecule with a partly filled d shell, where ωB97X-D3(BJ) finds that lower. Those states were tested for stability only in that functional, from which the others start. The d⁰ molecules of Cr, Ru and Os were tested too, unless a doubt says otherwise, but are taken as open shells only where all four functionals prefer that by 8 kJ/mol or more, since exact exchange favours it. Other singlet molecules are restricted and untested. r²SCAN has no exact exchange, and usually puts barriers too low. Spin–orbit coupling is left out, but for the levels of free O, OH and halogen atoms, which are from separate first-order PBE0 runs in our DFT code.", "CCSD(T)": "On restricted Hartree–Fock orbitals with a frozen core, in def2-TZVPP, plus MP2's change on going to def2-QZVPP. It isn't extrapolated to a complete basis. Transition metals' outer s and p shells, and the d shells of Ga to Br and In to I, are correlated in these valence bases with no counterpoise correction, which overbinds their saddles and complexes (by up to 26 kJ/mol, or 39%, in a few tests in MP2).", "thermal_terms": "Ideal gases at 1 bar, of rigid rotors with unscaled harmonic vibrations, each in one conformer. The entropy of modes under about 100 cm⁻¹ is damped by Grimme's formula. All the methods share these terms.", "rates": "Transition-state theory from the free reactants over each saddle, with Eckart's tunnelling. That is in series with their meeting, as hard spheres 5 Å across, and with the products' parting, by detailed balance with such a meeting (or for a single product, with its falling apart at kT/h). They're forward rates, in the limit of high pressure, with any complex in a steady state. An error of 10 kJ/mol changes one eightfold at 300 °C. The shared entropies' error can be tenfold too, and isn't in the spread."}, "known_errors": ["Against measurements on small molecules, ωB97M-V missed three of our five marks. Its reaction enthalpies are off by 7 kJ/mol on average (8%) in 27 cases with no transition metal, which passed, and by 20 (24%) in 14 with one, which missed. Its 16 rates of abstraction are off threefold on average, which passed. Its 12 other rates are off twentyfold, and their changes between like cases by 106%, which missed. The worst are its only two of transition metals: Ti(NMe2)4 with NH3 is ten million times too slow, for no known reason, and Fe(CO)4 with H2, which changes spin, 20,000 times too fast. Its 20 activation energies are off by 7 kJ/mol (42%), which missed. In that order CCSD(T), which lacks that Ti case, is off by 6%, 16%, elevenfold, eightfold and 21%. Four more cases have no calculated rate. Nearly all the rates are of silanes and germanes, and none is of Mo, W, Ru, Rh or Ir, nor of an exchange between centres, a silylation, an addition to an oxo or a transfer of O.", "In 47 random cases with a rate, most of them small, a separate search from other random starts gave one over ten times higher in 1 (2%), by 300,000 times, and over ten times lower in 2.", "DFT refines only the potential's lowest saddle for a stage, unless that fails. "], "molecules": {"TaH3Br2": {"spin": "singlet", "reacting_bonds": ["Ta–Br 2.40 Å, order 1.21"], "charges_e": ["Ta +0.46"], "dipole_D": 1.37, "symmetry_number": 2}, "AlH3": {"spin": "singlet", "reacting_bonds": ["Al–H 1.59 Å, order 0.95"], "charges_e": ["Al +0.49"], "dipole_D": 0.0, "symmetry_number": 6}, "TaH4Br": {"spin": "singlet", "reacting_bonds": ["Ta–H 1.76 Å, order 0.97"], "charges_e": ["Ta +0.56"], "dipole_D": 1.39, "symmetry_number": 4}, "AlH2Br": {"spin": "singlet", "reacting_bonds": ["Al–Br 2.25 Å, order 1.18"], "charges_e": ["Al +0.49"], "dipole_D": 1.27, "symmetry_number": 2}}, "reaction_enthalpy_at_298_K_kJ_mol": {"ωB97M-V": 37.4, "PW6B95-D3(BJ)": 45.5, "PBE0-D3(BJ)": 45.5, "r²SCAN-D4": 46.5, "CCSD(T)": 53.9, "range": "16.5 kJ/mol, 36% of their mean size", "signs": "agree"}, "of_which_zero_point_kJ_mol": -1.5, "reaction_entropy_at_298_K_J_mol_K": 18.0, "ωB97M-V_reaction_free_energy_at_1_bar_kJ_mol": {"100 °C": 30.4, "200 °C": 28.2, "300 °C": 25.8, "400 °C": 23.3}, "paths": [{"whole_spin": "singlet", "tries": 64, "path": "The lowest found. A lower one may exist.", "stages": [{"no_barrier": "On the potential the free reactants can fall together into the products' complex with no barrier. ωB97X-D3(BJ) single points at 23 places on that approach, from +0 to -137 kJ/mol over those molecules in their lowest spins, show none over 4 kJ/mol, though one between two of them wouldn't show, and that functional and basis tend to bind more than ωB97M-V does."}], "lowest_complexes_found": [{"what": "the reactants' complex", "enthalpy_over_the_free_reactants_at_298_K_kJ_mol": {"ωB97M-V": -148.9, "PW6B95-D3(BJ)": -166.0, "PBE0-D3(BJ)": -167.7, "r²SCAN-D4": -165.3, "range": "18.8 kJ/mol, 12% of their mean size", "signs": "agree"}, "entropy_at_298_K_J_mol_K": -156.2, "parting": ["Ta–Br 2.42 Å, order 1.18", "Al–H 1.73 Å, order 0.39"], "forming": ["Ta–H 1.86 Å, order 0.55", "Al–Br 4.40 Å, order 0.00"], "other_bonds_between_the_two": ["Ta–Al 2.77 Å, order 0.49", "H–Al 1.73 Å, order 0.39"], "charge_on_the_first_reactants_atoms_e": 0.03}]}], "rates": {"no_saddle": "The methods enter only by the reaction's free energy, so their agreement says nothing of the rate's error.", "°C": [100, 200, 300, 400], "log10_rate_constant_cm3_per_molecule_and_s": {"ωB97M-V": [-13.9, -12.7, -11.9, -11.3], "PW6B95-D3(BJ)": [-15.0, -13.6, -12.6, -11.9], "PBE0-D3(BJ)": [-15.0, -13.5, -12.6, -11.9], "r²SCAN-D4": [-15.1, -13.7, -12.7, -12.0], "CCSD(T)": [-16.2, -14.5, -13.4, -12.6], "range": [2.3, 1.8, 1.5, 1.3]}, "ωB97M-V_log10_chance_per_collision": [-4.5, -3.3, -2.6, -2.0], "ωB97M-V_limited_at_300_°C_by": "the products' parting, so this is only a ceiling, and the need to line up can make the real rate far lower"}, "doubts": ["Some of these results are doubtful; see the notes after them."], "notes_on_the_results": {"doubts": ["At 100 °C and 1 bar a complex's free energy in ωB97M-V is 90 kJ/mol under both the free reactants' and the products'. So once collisions have cooled it the pair can be held there, and the products may come far more slowly than this rate, which counts only free reactants."]}, "run_times": ["search over shapes, conformers and spins, with the learned potential OrbMol-v2, 4 runs (4 to 6 atoms): 13 to 20 s each on 4 vCPUs (AMD EPYC, Intel Xeon).", "ωB97X-D3(BJ) relaxations and vibrations, and single points in four functionals, in PySCF, 3 runs (6 atoms): 131 to 179 s each on 8 vCPUs (AMD EPYC).", "search for forms with the ligands in other places, with the learned potential OrbMol-v2, 2 runs (6 atoms): 25 s each on 4 vCPUs (AMD EPYC).", "ωB97X-D3(BJ) relaxations and vibrations, and single points in four functionals, in PySCF, 3 runs (4 to 6 atoms): 15 to 162 s each on 4 vCPUs (AMD EPYC, Intel Xeon).", "search for a reaction's path, with the learned potential OrbMol-v2 (10 atoms): 168 s on 16 vCPUs (AMD EPYC).", "ωB97X-D3(BJ) single points along a path, in PySCF (10 atoms): 298 s on 8 vCPUs (AMD EPYC).", "ωB97X-D3(BJ) relaxation of a complex, its vibrations, and single points in four functionals, in PySCF (10 atoms): 770 s on 8 vCPUs (AMD EPYC).", "CCSD(T) in a triple-zeta basis, and MP2 in that and a quadruple-zeta one, in PySCF, 2 runs (6 atoms): 78 to 277 s each on 8 vCPUs (AMD EPYC).", "CCSD(T) in a triple-zeta basis, and MP2 in that and a quadruple-zeta one, in PySCF, 2 runs (4 atoms): 7 to 25 s each on 4 vCPUs (AMD EPYC)."]}